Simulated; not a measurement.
{"formula": "La4In3Si", "space_group": "Pmm2", "property": "plasma frequency and Fermi velocity", "method": {"name": "r²SCAN", "program": "The DFT code and BoltzTraP2 26.3.1", "known_error": "In our tests on 28 metals, its plasma frequencies missed the measured ones by 13% in the median and were mostly too high, most of all in the magnets Fe and FeSn, at 1.7 and 2.6 times the measured."}, "notes": ["BoltzTraP2 interpolated the bands from 550 irreducible k-points. The sums over the Fermi surface are at 300 K, without spin–orbit coupling. The plasma frequency is Drude's, unscreened. All electrons are taken to have one mean free path λ, which isn't calculated. Correlations that make electrons heavier are left out.", "These are the figures of the magnetic order that is given, and can change much with that order.", "The remaining notes are on the crystal's structure and ground state.", "r²SCAN can give a metal moments that are too large, or that the real one lacks, and can choose the wrong order."], "caution": "The crystal's structure or ground state is in some doubt; see the notes after the results.", "values": {"plasma_frequency_eV": 1.9, "rms_fermi_velocity_1e5_m_per_s": 3.02, "resistivity_times_mean_free_path_1e-16_ohm_m2": 44.6, "lowest_plasma_frequency_eV": 0.45, "highest_plasma_frequency_eV": 2.92, "resistivity_times_mean_free_path_along_best_axis_1e-16_ohm_m2": 19.2, "resistivity_times_mean_free_path_along_worst_axis_1e-16_ohm_m2": 533}, "structure": {"cell": {"a": 4.436, "b": 4.756, "c": 11.907}, "sites": [["La", "1a", 0, 0, 0], ["La", "1b", 0, 0.5, 0.4974], ["La", "1c", 0.5, 0, 0.268], ["La", "1d", 0.5, 0.5, 0.7888], ["In", "1a", 0, 0, 0.716], ["In", "1b", 0, 0.5, 0.2061], ["In", "1c", 0.5, 0, 0.559], ["Si", "1d", 0.5, 0.5, 0.063]], "relaxed_in": "r²SCAN", "starting_structure": "a guess, made by putting other elements into a known structure and scaling its cell"}, "ground_state": {"method": "r²SCAN", "program": "dft", "energy_above_hull_meV_per_atom": 34, "magnetic_order": "antiferromagnetic", "kind_of_order_is_decided_in_this_method": false}, "notes_on_the_results": {"notes": ["The plasma frequency is 2.92 eV along a, 1.48 along b and 0.45 along c, with a root mean square of 1.90. On their own k-mesh, these sums have 0.48 states per eV and atom at the Fermi level.", "The resistivity times λ is 19.2 × 10⁻¹⁶ Ω m² along a, 75.3 along b and 533 along c, with a harmonic mean of 44.6.", "The remaining notes are on the crystal's structure and ground state.", "The magnetic order is undecided, since the lowest states are too close to rank with confidence."]}, "run_times": {"this_property": ["r²SCAN single point with band energies, 7 runs (16 atoms, 216 k-points, spin-polarised): from 70 s (bands at 45 k-points) to 4.6 min (bands at 550 k-points) on 16 vCPUs (AMD EPYC), summing to 22 min.", "BoltzTraP2, band interpolation and Boltzmann transport, 4 runs (16 atoms, 28 bands): from 5 s (45 irreducible k-points) to 8 s (550 irreducible k-points) on 4 vCPUs (AMD EPYC), summing to 25 s.", "Together these used 5.9 vCPU-hours."]}}